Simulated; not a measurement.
{"formula": "CsCdCmTe3", "space_group": "Cmcm", "property": "Bader charges", "method": {"name": "r²SCAN+rVV10, with Bader's analysis of the density", "program": "our DFT code", "known_error": "In our tests on over 100 crystals, our DFT code's and VASP's mean charges of an element differed by 0.01 e in the median, and by about 0.3 e at most, in perchlorates, where our DFT code's match a calculation with all the electrons."}, "notes": ["Sites are numbered by element in the order of the structure's list, and are given only where an element's atoms differ by 0.05 e or more.", "A Bader charge is not an oxidation state: in a salt it's usually smaller, and in an alloy it also counts how the atoms share the space.", "Our own script averages the atoms' charges, and gives any maximum of the density on a bond between two like atoms of a non-metal or metalloid to those atoms.", "The values leave out spin–orbit coupling.", "The remaining notes are on the crystal's structure and ground state.", "Nearly all the compounds of Cm from which the hull is built are copies of like elements' compounds, so a missing competing phase is likelier than usual.", "The gap in r²SCAN+rVV10 is typically 20 to 30% too narrow, by our tests.", "With spin–orbit coupling a gap in r²SCAN+rVV10 is usually too narrow, so it needn't be nearer the real one than the gap without.", "r²SCAN+rVV10 can choose the wrong magnetic order, or give one to a crystal that really has none."], "caution": "The crystal's structure or ground state is in some doubt; see the notes after the results.", "values": {"mean_charges_e": {"Cs": 0.79, "Cd": 0.48, "Cm": 1.66, "Te": -0.97}, "charges_of_unlike_sites_e": {"Te1": -0.93, "Te2": -1.0}, "mean_basin_volumes_Å3": {"Cs": 39.5, "Cd": 22.3, "Cm": 22.1, "Te": 47.4}}, "structure": {"cell": {"a": 4.55, "b": 16.683, "c": 11.915}, "sites": [["Cs", "4c", 0, 0.2524, 0.25], ["Cd", "4c", 0, 0.5408, 0.25], ["Cm", "4a", 0, 0, 0], ["Te", "4c", 0, 0.9358, 0.25], ["Te", "8f", 0, 0.3734, 0.5486]], "relaxed_in": "r²SCAN+rVV10", "starting_structure": "a guess, made by putting other elements into another crystal's structure, with its cell estimated from like compounds, by learned potentials and a fit to DFT's volumes"}, "ground_state": {"method": "r²SCAN+rVV10", "program": "our DFT code", "energy_above_hull_meV_per_atom": 0, "magnetic_order": "antiferromagnetic"}, "notes_on_the_results": {"notes": ["The remaining notes are on the crystal's structure and ground state.", "The ground state's band edges weren't searched for again with spin–orbit coupling, so its gap with that may be too wide."]}, "run_times": {"this_property": ["Our DFT code, r²SCAN+rVV10 single point with Bader charges (24 atoms, 48 k-points, spin-polarised): 3.2 min on 16 vCPUs (Intel Xeon)."]}}